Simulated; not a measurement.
{"material": "amorphous Ge₂₄Si₁₀Te₆₆", "family": "chalcogenide glasses", "design": {"Ge": 24, "As": 0, "Sb": 0, "Si": 10, "Ga": 0, "chalcogens": {"Te": 100}}, "nominal_atomic_percent": {"Ge": 24, "Si": 10, "Te": 66.0}, "method": "One small cell of this glass, which a learned potential quenched from the melt. r²SCAN-D3 in the DFT code relaxed the atoms without spin, in a cell whose volume the potential had set, and HSE06 was run on the result. A gap lies between a cell's highest filled and lowest empty levels at Γ. The gap without tail states leaves about four orbitals per hundred atoms out of each band. The formation energy is from the elements' crystals, with no correction. The quench is many orders of magnitude faster than any real melt's, and the glass has no hydrogen or pores, so a deposited film may be denser or lighter. This composition may crystallise or unmix when it is really melted. In tests r²SCAN-D3 lowered the potential's resting cells by 20 to 75 meV/atom, so the potential's structures are approximate.", "check_against_measurements": "None of these values has been checked against measurements.", "atoms_in_the_cell": {"Ge": 19, "Si": 8, "Te": 52}, "shows_crystalline_order": false, "formation_energy_ev_per_atom": 0.054, "r2scan_gap_ev": 0.528, "r2scan_gap_without_tail_states_ev": 0.934, "hse06_gap_ev": 0.842, "hse06_gap_without_tail_states_ev": 1.271, "relaxation": {"converged": true, "steps": 18, "energy_change_ev": -1.921, "largest_force_left_ev_per_angstrom": 0.045}, "structure_from_the_learned_potential": {"cubic_cell_side_angstrom": 14.001, "positions_angstrom": {"Ge": [[5.123, 1.048, 4.057], [1.348, 11.975, 9.273], [7.733, 7.059, 0.923], [9.508, 10.26, 6.871], [4.801, 12.519, 1.295], [1.501, 11.302, 13.089], [0.517, 3.422, 12.198], [3.684, 8.744, 1.298], [12.409, 12.772, 1.138], [10.413, 4.905, 12.15], [12.576, 1.662, 6.479], [3.872, 6.571, 9.696], [12.769, 2.471, 3.116], [5.337, 5.691, 7.695], [4.371, 13.888, 11.188], [7.164, 13.281, 1.102], [8.74, 11.574, 0.133], [12.583, 5.453, 4.885], [9.755, 9.09, 11.55]], "Si": [[12.638, 4.972, 0.722], [4.708, 5.894, 13.907], [12.167, 7.398, 6.288], [11.784, 13.485, 7.217], [11.622, 1.897, 10.062], [5.472, 1.236, 7.765], [1.677, 6.691, 6.628], [6.374, 4.258, 5.926]], "Te": [[10.952, 9.813, 9.129], [9.622, 9.478, 1.453], [4.358, 13.651, 6.127], [10.299, 4.003, 0.628], [0.037, 10.605, 11.033], [9.886, 12.629, 5.823], [11.56, 9.007, 13.477], [3.271, 6.246, 1.941], [6.684, 4.519, 0.519], [11.591, 7.074, 8.705], [7.619, 0.908, 13.115], [10.935, 13.49, 9.566], [0.458, 1.184, 4.702], [0.747, 13.534, 0.249], [6.727, 7.477, 3.489], [8.572, 6.742, 11.793], [7.583, 0.654, 3.278], [0.999, 11.77, 3.681], [11.069, 0.582, 2.394], [4.168, 9.105, 10.366], [6.335, 13.583, 9.49], [5.619, 8.256, 13.461], [5.053, 1.833, 12.79], [0.307, 8.672, 5.887], [3.404, 0.512, 2.206], [0.585, 3.391, 1.024], [12.516, 6.723, 2.519], [12.651, 10.796, 2.828], [2.047, 0.368, 10.111], [1.022, 4.627, 5.337], [10.345, 8.589, 5.052], [3.352, 10.621, 8.223], [7.617, 2.29, 6.886], [8.147, 5.349, 4.468], [13.015, 5.817, 12.278], [1.318, 6.401, 9.093], [4.726, 10.488, 2.955], [7.758, 10.756, 11.832], [6.971, 9.8, 7.244], [4.521, 3.568, 4.374], [7.474, 7.294, 8.222], [10.924, 3.368, 5.24], [3.593, 5.008, 11.854], [12.504, 1.617, 12.379], [4.035, 7.258, 5.977], [13.457, 2.86, 8.631], [4.202, 11.7, 12.778], [1.261, 9.104, 0.422], [13.93, 12.168, 7.018], [10.868, 12.627, 13.036], [9.619, 3.379, 10.151], [3.977, 3.058, 8.568]]}}, "structure_relaxed_by_dft": {"cubic_cell_side_angstrom": 14.001, "positions_angstrom": {"Ge": [[5.132, 1.087, 3.788], [1.242, 12.141, 9.101], [7.723, 7.049, 1.265], [9.579, 9.802, 6.903], [4.799, 12.733, 0.99], [1.598, 11.363, 12.943], [0.339, 3.541, 12.033], [3.754, 8.869, 1.377], [12.439, 12.883, 1.003], [10.405, 5.175, 12.264], [12.352, 1.427, 6.256], [3.823, 6.529, 9.937], [12.552, 2.544, 2.879], [5.528, 5.241, 7.384], [4.34, 0.136, 11.034], [7.155, 13.538, 0.846], [8.697, 11.746, 0.014], [12.792, 5.152, 5.14], [10.392, 9.465, 11.805]], "Si": [[12.66, 4.862, 0.951], [4.661, 5.978, 0.211], [12.299, 7.141, 6.421], [11.486, 13.364, 7.181], [11.514, 1.971, 9.981], [5.485, 1.275, 7.611], [1.695, 6.293, 6.955], [6.6, 4.122, 5.557]], "Te": [[11.288, 9.629, 8.922], [9.171, 9.867, 1.792], [4.379, 13.782, 5.906], [10.226, 4.237, 0.714], [0.097, 10.714, 10.931], [9.651, 12.238, 5.847], [11.582, 9.06, 0.686], [3.24, 6.517, 2.306], [6.589, 4.504, 0.651], [11.291, 6.865, 8.731], [7.602, 1.089, 12.808], [10.426, 13.741, 9.403], [0.094, 0.926, 4.423], [0.755, 13.587, 13.982], [6.788, 7.621, 3.777], [8.845, 7.213, 11.991], [7.627, 0.551, 3.205], [1.259, 11.084, 3.196], [10.897, 0.706, 1.958], [4.039, 9.348, 10.232], [6.247, 13.576, 9.343], [5.699, 8.287, 13.693], [5.126, 2.207, 12.495], [0.456, 8.352, 6.17], [3.307, 0.583, 2.022], [0.662, 3.334, 0.778], [12.857, 6.496, 2.871], [12.645, 10.95, 2.853], [1.975, 0.538, 9.972], [1.179, 4.216, 5.592], [10.714, 8.454, 4.956], [3.208, 10.771, 8.058], [7.703, 2.164, 6.719], [8.419, 5.604, 4.673], [12.921, 6.002, 12.554], [1.255, 5.966, 9.383], [4.762, 10.777, 2.835], [7.946, 10.755, 11.722], [7.156, 9.187, 7.922], [4.664, 3.602, 4.071], [7.293, 6.623, 8.854], [10.864, 3.326, 5.144], [3.096, 5.395, 12.37], [12.31, 1.817, 12.306], [3.995, 7.109, 6.408], [13.351, 2.629, 8.363], [4.287, 11.745, 12.506], [1.492, 9.048, 0.116], [13.737, 12.162, 6.962], [10.936, 12.472, 12.901], [9.703, 3.751, 10.129], [4.085, 3.261, 8.419]]}}, "run_times": ["a learned potential's quench at 0.5 K/ps in LAMMPS, 4 melts to a run, 4 runs (400 atoms): 3,980 to 5,768 s each on 4 vCPUs (AMD EPYC, Intel Xeon).", "a learned potential's quench of 6 small cells in LAMMPS (80 atoms): 169 s on 4 vCPUs (AMD EPYC).", "r²SCAN-D3 relaxation, 6 runs (79 to 80 atoms): 92 to 521 s each on 16 vCPUs (AMD EPYC, Intel Xeon).", "r²SCAN-D3 single point, 6 runs (79 to 80 atoms): 9 to 27 s each on 16 vCPUs (AMD EPYC, Intel Xeon).", "HSE06 single point, 6 runs (79 to 80 atoms): 30 to 50 s each on 16 vCPUs (AMD EPYC, Intel Xeon)."]}